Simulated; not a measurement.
{"series": "Diffusion of W along the Σ3 (111)[1-10] symmetric tilt boundary of metals", "what_changes": "the host", "about": "These values are gathered from the members' own records, and the series may have further members that aren't given here. A pair of members is compared in the methods that have both. The methods disagree on it if two put it in opposite orders, each by more than any stated margin, and it's otherwise too close to tell if one is within that margin. Signs are counted likewise. A percentage is null where the mean size is within the margin. Agreement between methods doesn't show that they're right.", "quantities": [{"quantity": "activation energy in the easiest direction, in eV", "methods_and_checks": [{"for": ["Co (fcc)"], "about": "Each activation energy counts from the lowest state in its own cell, so a boundary that binds the mover can have a higher one than the crystal and still carry more. H, B, C, N and O were made to travel only as interstitials. This sort missed its lab check, of activation energies in metals. Differences between guests in one metal were off by 0.41 eV, or 148% of their measured size. Differences between metals' self-diffusion were off by 0.50 eV, or 54% of their measured size. Most guests' measurements are of the triple product, which includes segregation, and were compared with the route's top over the guest in the perfect crystal. The median of three of our higher-energy boundaries stood for a polycrystal. Each was taken in its easiest direction, though a real polycrystal needs the harder ones too."}, {"for": ["Cu (fcc)", "Mo (bcc)", "Rh (fcc)", "Ir (fcc)"], "about": "r²SCAN forms and saddles in the DFT code, from a learned potential's search, with the other methods as single points on those structures, scaled to their own lattices. They're at 0 K, with one defect in a small periodic cell. Each activation energy counts from the lowest state in its own cell, so a boundary that binds the mover can have a higher one than the crystal and still carry more. H, B, C, N and O were made to travel only as interstitials. This sort missed its lab check, of activation energies in metals. Differences between guests in one metal were off by 0.41 eV, or 148% of their measured size. Differences between metals' self-diffusion were off by 0.50 eV, or 54% of their measured size. Most guests' measurements are of the triple product, which includes segregation, and were compared with the route's top over the guest in the perfect crystal. The median of three of our higher-energy boundaries stood for a polycrystal. Each was taken in its easiest direction, though a real polycrystal needs the harder ones too."}], "members": [{"member": "Co (fcc)"}, {"member": "Cu (fcc)", "r²SCAN": 2.24, "PBEsol": 2.31, "RPBE": 2.08}, {"member": "Mo (bcc)", "r²SCAN": 1.98, "PBEsol": 1.85, "RPBE": 1.76}, {"member": "Rh (fcc)", "r²SCAN": 3.7, "PBEsol": 3.97, "RPBE": 3.47}, {"member": "Ir (fcc)", "r²SCAN": 4.1, "PBEsol": 4.41, "RPBE": 3.87}]}, {"quantity": "segregation energy of the lowest state, in eV (negative where it's bound)", "methods_and_checks": [{"for": ["Co (fcc)"], "about": "Each activation energy counts from the lowest state in its own cell, so a boundary that binds the mover can have a higher one than the crystal and still carry more. H, B, C, N and O were made to travel only as interstitials. This sort missed its lab check, of activation energies in metals. Differences between guests in one metal were off by 0.41 eV, or 148% of their measured size. Differences between metals' self-diffusion were off by 0.50 eV, or 54% of their measured size. Most guests' measurements are of the triple product, which includes segregation, and were compared with the route's top over the guest in the perfect crystal. The median of three of our higher-energy boundaries stood for a polycrystal. Each was taken in its easiest direction, though a real polycrystal needs the harder ones too."}, {"for": ["Cu (fcc)", "Mo (bcc)", "Rh (fcc)", "Ir (fcc)"], "about": "r²SCAN forms and saddles in the DFT code, from a learned potential's search, with the other methods as single points on those structures, scaled to their own lattices. They're at 0 K, with one defect in a small periodic cell. Each activation energy counts from the lowest state in its own cell, so a boundary that binds the mover can have a higher one than the crystal and still carry more. H, B, C, N and O were made to travel only as interstitials. This sort missed its lab check, of activation energies in metals. Differences between guests in one metal were off by 0.41 eV, or 148% of their measured size. Differences between metals' self-diffusion were off by 0.50 eV, or 54% of their measured size. Most guests' measurements are of the triple product, which includes segregation, and were compared with the route's top over the guest in the perfect crystal. The median of three of our higher-energy boundaries stood for a polycrystal. Each was taken in its easiest direction, though a real polycrystal needs the harder ones too."}], "members": [{"member": "Co (fcc)"}, {"member": "Cu (fcc)", "r²SCAN": -0.05, "PBEsol": -0.05, "RPBE": -0.05}, {"member": "Mo (bcc)", "r²SCAN": 0.0, "PBEsol": 0.0, "RPBE": 0.0}, {"member": "Rh (fcc)", "r²SCAN": -0.06, "PBEsol": -0.07, "RPBE": -0.05}, {"member": "Ir (fcc)", "r²SCAN": -0.08, "PBEsol": -0.08, "RPBE": -0.07}]}, {"quantity": "activation energy in the easiest direction less the perfect crystal's, in eV", "methods_and_checks": [{"for": ["Co (fcc)"], "about": "Each activation energy counts from the lowest state in its own cell, so a boundary that binds the mover can have a higher one than the crystal and still carry more. H, B, C, N and O were made to travel only as interstitials. This sort missed its lab check, of activation energies in metals. Differences between guests in one metal were off by 0.41 eV, or 148% of their measured size. Differences between metals' self-diffusion were off by 0.50 eV, or 54% of their measured size. Most guests' measurements are of the triple product, which includes segregation, and were compared with the route's top over the guest in the perfect crystal. The median of three of our higher-energy boundaries stood for a polycrystal. Each was taken in its easiest direction, though a real polycrystal needs the harder ones too."}, {"for": ["Cu (fcc)", "Mo (bcc)", "Rh (fcc)", "Ir (fcc)"], "about": "r²SCAN forms and saddles in the DFT code, from a learned potential's search, with the other methods as single points on those structures, scaled to their own lattices. They're at 0 K, with one defect in a small periodic cell. Each activation energy counts from the lowest state in its own cell, so a boundary that binds the mover can have a higher one than the crystal and still carry more. H, B, C, N and O were made to travel only as interstitials. This sort missed its lab check, of activation energies in metals. Differences between guests in one metal were off by 0.41 eV, or 148% of their measured size. Differences between metals' self-diffusion were off by 0.50 eV, or 54% of their measured size. Most guests' measurements are of the triple product, which includes segregation, and were compared with the route's top over the guest in the perfect crystal. The median of three of our higher-energy boundaries stood for a polycrystal. Each was taken in its easiest direction, though a real polycrystal needs the harder ones too."}], "members": [{"member": "Co (fcc)"}, {"member": "Cu (fcc)", "r²SCAN": -0.03, "PBEsol": -0.05, "RPBE": -0.03}, {"member": "Mo (bcc)", "r²SCAN": -2.73, "PBEsol": -2.63, "RPBE": -2.45}, {"member": "Rh (fcc)", "r²SCAN": -0.47, "PBEsol": -0.46, "RPBE": -0.43}, {"member": "Ir (fcc)", "r²SCAN": -0.77, "PBEsol": -0.76, "RPBE": -0.71}]}, {"quantity": "activation energy of that mover's dilute flux in the easiest direction less the perfect crystal's, in eV (with the segregation energy counted)", "methods_and_checks": [{"for": ["Co (fcc)"], "about": "Each activation energy counts from the lowest state in its own cell, so a boundary that binds the mover can have a higher one than the crystal and still carry more. H, B, C, N and O were made to travel only as interstitials. This sort missed its lab check, of activation energies in metals. Differences between guests in one metal were off by 0.41 eV, or 148% of their measured size. Differences between metals' self-diffusion were off by 0.50 eV, or 54% of their measured size. Most guests' measurements are of the triple product, which includes segregation, and were compared with the route's top over the guest in the perfect crystal. The median of three of our higher-energy boundaries stood for a polycrystal. Each was taken in its easiest direction, though a real polycrystal needs the harder ones too."}, {"for": ["Cu (fcc)", "Mo (bcc)", "Rh (fcc)", "Ir (fcc)"], "about": "r²SCAN forms and saddles in the DFT code, from a learned potential's search, with the other methods as single points on those structures, scaled to their own lattices. They're at 0 K, with one defect in a small periodic cell. Each activation energy counts from the lowest state in its own cell, so a boundary that binds the mover can have a higher one than the crystal and still carry more. H, B, C, N and O were made to travel only as interstitials. This sort missed its lab check, of activation energies in metals. Differences between guests in one metal were off by 0.41 eV, or 148% of their measured size. Differences between metals' self-diffusion were off by 0.50 eV, or 54% of their measured size. Most guests' measurements are of the triple product, which includes segregation, and were compared with the route's top over the guest in the perfect crystal. The median of three of our higher-energy boundaries stood for a polycrystal. Each was taken in its easiest direction, though a real polycrystal needs the harder ones too."}], "members": [{"member": "Co (fcc)"}, {"member": "Cu (fcc)", "r²SCAN": -0.08, "PBEsol": -0.09, "RPBE": -0.08}, {"member": "Mo (bcc)", "r²SCAN": -2.73, "PBEsol": -2.62, "RPBE": -2.45}, {"member": "Rh (fcc)", "r²SCAN": -0.53, "PBEsol": -0.53, "RPBE": -0.49}, {"member": "Ir (fcc)", "r²SCAN": -0.85, "PBEsol": -0.84, "RPBE": -0.78}]}]}